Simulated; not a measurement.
{"formula": "CrP4", "space_group": "C2/c", "property": "Bader charges", "method": {"name": "r²SCAN, with Bader's analysis of the density", "program": "our DFT code", "known_error": "In our tests on over 100 crystals, our DFT code's and VASP's mean charges of an element differed by 0.01 e in the median, and by about 0.3 e at most, in perchlorates, where our DFT code's match a calculation with all the electrons."}, "notes": ["Sites are numbered by element in the order of the structure's list, and are given only where an element's atoms differ by 0.05 e or more.", "A Bader charge is not an oxidation state: in a salt it's usually smaller, and in an alloy it also counts how the atoms share the space.", "Our own script averages the atoms' charges, and gives any maximum of the density on a bond between two like atoms of a non-metal or metalloid to those atoms.", "Electrons between the atoms, as in an electride, count as an atom's unless the density has a maximum there.", "The remaining notes are on the crystal's structure and ground state.", "r²SCAN can give a metal moments that are too large, or that the real one lacks, and can choose the wrong order."], "values": {"mean_charges_e": {"Cr": 0.97, "P": -0.24}, "charges_of_unlike_sites_e": {"P1": -0.15, "P2": -0.31, "P3": -0.36, "P4": -0.15, "P5": -0.36, "P6": -0.13}, "mean_basin_volumes_Å3": {"Cr": 10.0, "P": 17.1}}, "structure": {"cell": {"a": 5.191, "b": 10.821, "c": 16.849, "beta": 95.53}, "sites": [["Cr", "4e", 0, 0.0235, 0.25], ["Cr", "8f", 0.1622, 0.1668, 0.0884], ["P", "8f", 0.0359, 0.4819, 0.9342], ["P", "8f", 0.055, 0.1739, 0.9472], ["P", "8f", 0.1273, 0.0074, 0.3894], ["P", "8f", 0.1423, 0.3213, 0.3999], ["P", "8f", 0.2052, 0.3212, 0.7722], ["P", "8f", 0.2065, 0.3666, 0.2732]], "relaxed_in": "r²SCAN", "starting_structure": "a guess, made by putting other elements into another crystal's structure, and relaxing or resizing it with learned potentials"}, "ground_state": {"method": "r²SCAN", "program": "our DFT code", "energy_above_hull_meV_per_atom": 0, "magnetic_order": "ferrimagnetic"}, "notes_on_the_results": {"notes": ["The remaining notes are on the crystal's structure and ground state.", "The crystal's relaxation began in space group P-1 with 30 atoms in the primitive cell, and ended within 0.03 Å of the higher symmetry of space group C2/c."]}, "run_times": {"this_property": ["Our DFT code, r²SCAN single point with Bader charges (30 atoms, 224 k-points, spin-polarised): 4.0 min on 16 vCPUs (Intel Xeon)."]}}